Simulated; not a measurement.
{"formula": "Ba4Pd2PtO10", "space_group": "P2_1/c", "property": "orbital make-up of the electronic states", "method": {"name": "r²SCAN, with Löwdin's projections of the states", "program": "our DFT code", "known_error": "In our tests on 61 crystals, our DFT code and VASP agreed within 0.05 eV on a centre and 1 point on a share nine times in ten, but another choice of orbitals often changes a share by 10 to 60% of itself, and typically moves a centre by 0.1 eV, or by 0.3 for an early metal's d and 0.7 for a metal's p."}, "notes": ["Our DFT code projects the states on free atoms' orbitals, made orthogonal by Löwdin's method, and our own script averages over energy, so counts and shares are approximate.", "A shell's centre is the mean energy of the middle 80% of its filled states, over all its element's atoms, and its marks are the means around their 10% and 90% points. Its count includes its share of the bonds, so a formally empty shell has one too.", "What a shell has below the lowest energy that is counted, as in the 2s bands of N, O and F, is left out, so its count can be short.", "Energies are from the valence-band top, and states are counted down to −12 eV, or −17 for Ba 5p. A shell may have gaps between its marks, so its centre is a mean and needn't be a level. Weight in a distant band can pull a mark far out, and the centre too.", "The shares of the highest filled and the lowest empty state are means over any states that are degenerate with them. Those within 0.3 eV can differ, since a flatter band nearby can outweigh that state.", "The rest of the states lies in shells that aren't named, such as most elements' outer s, or in no orbital, as between the atoms. Most metals' empty p shells aren't projected on, so their neighbours' counts and shares take in part of that weight.", "The empty d shell of Ba is projected on for the shares, and not for the counts.", "The d shell of Ba is wide enough to take in part of the neighbours' states, so its weight in the filled states can be too high.", "These states are calculated without spin–orbit coupling, which would split Ba 5p and Pt 5d.", "The remaining notes are on the crystal's structure and ground state.", "In our tests on compounds of Rh, Ir, Pd, Pt or Au with oxygen or a halogen, the gap in r²SCAN was typically 30 to 50% narrower than HSE06's, which may itself be too wide."], "structure": {"cell": {"a": 7.246, "b": 13.456, "c": 5.733, "beta": 111.71}, "sites": [["Ba", "4e", 0.0725, 0.1405, 0.5221], ["Ba", "4e", 0.4731, 0.1106, 0.2267], ["Pd", "4e", 0.2599, 0.6547, 0.6522], ["Pt", "2a", 0, 0, 0], ["O", "4e", 0.0576, 0.1484, 0.0034], ["O", "4e", 0.2165, 0.5485, 0.3835], ["O", "4e", 0.2172, 0.5298, 0.8347], ["O", "4e", 0.2523, 0.7234, 0.9592], ["O", "4e", 0.4478, 0.1517, 0.7163]], "relaxed_in": "r²SCAN", "starting_structure": "a guess, made by putting other elements into another crystal's structure, and relaxing or resizing it with learned potentials"}, "values": {"filled_shells": {"Ba 5p": {"electrons_per_atom": 5.9, "centre_eV": -11.18, "lower_mark_eV": -11.5, "upper_mark_eV": -10.0}, "Pd 4d": {"electrons_per_atom": 7.9, "centre_eV": -3.76, "lower_mark_eV": -6.1, "upper_mark_eV": -0.5}, "Pt 5d": {"electrons_per_atom": 7.7, "centre_eV": -3.87, "lower_mark_eV": -6.3, "upper_mark_eV": -0.4}, "O 2p": {"electrons_per_atom": 5.1, "centre_eV": -2.65, "lower_mark_eV": -5.8, "upper_mark_eV": -0.5}}, "shares_within_0.3_eV_of_the_valence_band_top_percent": {"O 2p": 62, "Pd 4d": 21, "Pt 5d": 11, "Ba 5d": 3, "the rest": 3}, "shares_within_0.3_eV_of_the_conduction_band_bottom_percent": {"O 2p": 45, "Pd 4d": 43, "Ba 5d": 3, "Pt 5d": 1, "the rest": 8}, "shares_of_the_highest_filled_state_percent": {"O 2p": 65, "Pt 5d": 17, "Pd 4d": 14, "Ba 5d": 2, "the rest": 2}, "shares_of_the_lowest_empty_state_percent": {"Pd 4d": 45, "O 2p": 43, "Ba 5d": 4, "the rest": 9}}, "ground_state": {"method": "r²SCAN", "program": "our DFT code", "energy_above_hull_meV_per_atom": 11, "magnetic_order": "none"}, "notes_on_the_results": {"notes": ["The highest energy at which Ba 5p holds most of the states is −10.80 eV, and the next band begins 3.95 eV above that.", "The remaining notes are on the crystal's structure and ground state.", "The crystal's relaxation began in space group Pc with 34 atoms in the primitive cell, and ended within 0.03 Å of the higher symmetry of space group P2_1/c."]}, "run_times": {"this_property": ["Our DFT code, r²SCAN single point with density of states, 2 runs (34 atoms, 60 k-points, 495-point k-mesh for the density of states): 1.9 to 2.1 min each on 16 vCPUs (AMD EPYC).", "Of these, the runs added for the analysis of the shells (methods run: r²SCAN) used 30 vCPU-minutes.", "Of these, the runs added for the analysis of the band edges (methods run: r²SCAN) used 33 vCPU-minutes.", "A calculation may also rest on runs that weren't added for it."]}}